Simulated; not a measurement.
{"formula": "SrGaSbO", "space_group": "P6_3mc", "property": "band gap", "method": {"name": "HSE06, without phonons or spin–orbit coupling, but for the values that name the coupling", "program": "dft", "known_error": "In our tests on 150 semiconductors to which it gave 1 to 4 eV, HSE06 missed the measured gap by 0.3 eV on average, and was up to about 1 eV too narrow in ionic ones."}, "notes": ["The change that spin–orbit coupling makes to the gap is from HSE06 made self-consistent with it.", "In our tests on 16 gaps under 4 eV, HSE06 with the coupling was 0.2 eV narrower than measured on average, and it can be 1 eV narrower in an ionic crystal."], "caution": "The crystal's structure or ground state is in some doubt; see the notes after the results.", "structure": {"cell": {"a": 4.216, "c": 12.336}, "sites": [["Sr", "2b", "1/3", "2/3", 0], ["Ga", "2a", 0, 0, 0.2012], ["Sb", "2b", "1/3", "2/3", 0.2857], ["O", "2a", 0, 0, 0.0501]], "relaxed_in": "r²SCAN", "starting_structure": "a guess, made by putting other elements into another crystal's structure, and relaxing or resizing it with learned potentials"}, "values": {"band_gap_eV": 1.68, "gap_type": "indirect", "valence_top_at": "Γ", "conduction_bottom_at": "M", "least_direct_gap_eV": 2.03, "least_direct_gap_at": "Γ", "band_gap_with_spin_orbit_eV": 1.45, "least_direct_gap_with_spin_orbit_eV": 1.8}, "ground_state": {"method": "r²SCAN", "program": "dft", "energy_above_hull_meV_per_atom": 7, "band_gap_eV": 1.4, "band_gap_with_spin_orbit_eV": 1.19, "magnetic_order": "none"}, "notes_on_the_results": {"notes": ["The remaining notes are on the crystal's structure and ground state.", "The crystal lies 7 meV per atom above another structure of this formula, one from our own calculations in space group R3m."]}, "run_times": {"this_property": ["HSE06 single point with band energies (8 atoms, 147 k-points, bands at 3 k-points): 37 s on 16 vCPUs (AMD EPYC).", "HSE06 single point (8 atoms, 32 k-points): 11 s on 16 vCPUs (AMD EPYC).", "HSE06+SOC single point (8 atoms, 32 k-points): 43 s on 16 vCPUs (AMD EPYC).", "Together these used 24 vCPU-minutes."]}}